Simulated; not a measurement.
{"formula": "EuZnH4", "space_group": "Pnma", "property": "magnetic ground state among collinear orders", "method": {"name": "r²SCAN", "program": "dft", "known_error": "On compounds whose moments are Eu's in our tests, it told rightly whether a magnet has a net moment or is an antiferromagnet in 40 of 65, gave a net moment to 25 of the 51 antiferromagnets, and gave moments to all 6 that have no magnetic order. Its competing phases and elements may have used any of our builds. Put on one zero, their energies agreed within 0.13 meV per atom in nine of ten, but about one magnetic run in fifty ended in another state."}, "notes": ["The moments are spins alone, and a site's is that within a sphere whose radius is about 0.4 of its atom's shortest bond.", "r²SCAN can make the volume of a compound of divalent Eu 5% too small.", "r²SCAN puts europium's filled 4f states too high, so the real gap may be much wider than r²SCAN's."], "caution": "Some of these results are doubtful; see the notes after them.", "values": {"magnetic_order": "ferromagnetic", "kind_of_order_is_decided_in_this_method": true, "net_moment_μB_per_formula_unit": 7.0, "magnetisation_T": 1.23, "site_moments_μB": {"Eu": 6.65}, "list_of_orders": [{"order": "parallel spins", "energy_meV_per_magnetic_atom": 0}, {"order": "spins opposed in none of the Eu–Eu pairs at 4.22 Å, all at 4.34 Å and all at 4.42 Å", "energy_meV_per_magnetic_atom": 4.9}, {"order": "spins opposed in half of the Eu–Eu pairs at 4.22 Å, half at 4.34 Å and none at 4.42 Å", "energy_meV_per_magnetic_atom": 5.7}, {"order": "spins opposed in half of the Eu–Eu pairs at 4.22 Å, 1/4 at 4.34 Å and 1/4 at 4.42 Å", "energy_meV_per_magnetic_atom": 5.8}, {"order": "spins opposed in all of the Eu–Eu pairs at 4.22 Å, all at 4.34 Å and none at 4.42 Å", "energy_meV_per_magnetic_atom": 9.9}]}, "structure": {"cell": {"a": 8.299, "b": 4.899, "c": 6.545}, "sites": [["Eu", "4c", 0.1862, 0.25, 0.1524], ["Zn", "4c", 0.0509, 0.25, 0.6816], ["H", "4c", 0.1962, 0.25, 0.5174], ["H", "4c", 0.3604, 0.25, 0.8645], ["H", "8d", 0.0838, 0.5144, 0.8317]], "relaxed_in": "r²SCAN", "starting_structure": "a guess, made by putting other elements into another crystal's structure, and relaxing or resizing it with learned potentials"}, "ground_state": {"method": "r²SCAN", "program": "dft", "energy_above_hull_meV_per_atom": 0}, "notes_on_the_results": {"notes": ["By their coarse meshes of k-points, the list's energies can be several meV off.", "This is the lowest state found from 14 collinear starts. The list's distances and energies, per Eu, are from rougher runs with fewer k-points, on the structure relaxed from parallel spins. With the full k-points, and relaxed only where that promised a gain, the best other state lies 4.9 meV per Eu higher. The list leaves out further states, from +6.5 up."]}}